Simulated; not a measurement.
{"material": "Pm-3m LaSn₃(110) on I-42d CuPN₂(110)", "family": "metals on semiconductors and insulators", "design": {"substrate": "CuPN2", "film": "LaSn3", "fit": 1}, "method": "One abrupt interface between two stoichiometric slabs in vacuum, at 0 K, with the film strained to the substrate. Indices are on the axes of each space group's standard setting. Each crystal was relaxed beforehand in r²SCAN+rVV10 in VASP. The learned potential PET-MAD ranked its faces and endings, and with D3 chose the arrangement, and but for magnetic metals and some other magnets set the film's thinning and inner displacements and each slab's far face, which DFT holds as they are. r²SCAN+rVV10 in our DFT code (PAW, 480 eV, dipole correction) relaxed up to 6 Å on each side of the interface, and the same atoms of each slab alone, for up to three pairs of endings. The values are those of the pair with the highest work of separation less the cost of its two cuts, which is the potential's less what the bare slabs gain in DFT. Band edges are those of the unstrained bulk crystals in HSE06, plus any spin–orbit shift from r²SCAN in VASP, lined up by the atoms' potentials in each slab's middle, and followed to the interface along any field there.", "check_against_measurements": {"summary": "The barriers were compared with published measurements on 249 pairs, whatever face was measured and with a pair's two barriers related by its measured gap, and were 0.45 eV off for electrons and 0.53 for holes (root mean square), with the largest misses on wide gaps. Their differences between two substrates under one metal beat predicting none, though for electrons only narrowly without the gaps of over 5 eV, but those between two metals on one substrate didn't: they were 0.44 eV off against 0.38, though 70% of those measured at 0.2 eV or more had the right sign. The works were compared with those of 62 pairs, mostly from liquid drops on ceramics or glass and then raised by 28% (the median by which the solid metals' calculated surface energies exceed their liquids' measured surface tensions), and were 0.76 J/m² too high on average, most of all on nitrides, SiC and diamond, and their differences were worse than predicting none (1.04 against 0.54 J/m²). The dipole is unchecked. Where two metals' barriers were calculated to differ by 0.65 eV or more, the measured difference was typically a third of that, so a ranking of metals is the calculation's, and may not hold in real contacts. The 25 electron barriers that were calculated at 0.6 eV or less, with 1.5 eV or more for holes, were 0.5 eV too low on average. About a fifth of the library was added after this comparison: most of its magnets, ordered alloys and semimetals, every crystal of over 24 atoms, and those with Pr, Nd or a noble gas. Eleven electron barriers with those metals, seven of them Cr's, were then 0.77 eV off, or 0.43 without Cr on BN, which was 2.2 eV too low. Three more were stopped unfinished.", "properties": {"electron barrier": {"bar": "missed, with an error in a change of substrate of 0.63 eV, against a bar of 0.40 and 1.31 for predicting no change", "least_change_taken_as_resolved": "0.65 eV"}, "hole barrier": {"bar": "missed, with an error in a change of substrate of 0.80 eV, against a bar of 0.40 and 1.71 for predicting no change", "least_change_taken_as_resolved": "0.8 eV"}}, "failed": {"a barrier's change between two metals on one substrate": "an error of 0.44 eV, against a bar of 0.40 and 0.38 for predicting no change", "work of separation": "an error in a change of 1.04 J/m², against a bar of 0.45 and 0.54 for predicting no change"}}, "known_limit": "Against measurements of liquid metals on crystals with a gap, this method's works of separation did worse than predicting no change. They are those of ideal, clean faces, and can be many times the measured ones, above all on diamond, SiC and nitrides. Our DFT code often warns that a k-mesh, which is shifted off Γ, lacks the crystal's symmetry. For 107 bulk crystals with that warning, the HSE06 gaps were within 0.1 eV of VASP's. Its effect on the slabs is untested.", "warnings": ["Nothing tests how far the two crystals would react in time, or whether this interface could be grown. Other faces, endings or oxygen contents can give very different values."], "caution": "Some of these results are doubtful; see the notes after them.", "substrate": {"formula": "CuPN2", "space_group": "I-42d", "lattice_lengths_A": [4.45, 4.45, 7.667], "face": "(110)", "cells_in_the_ending": 1, "outer_planes_before_relaxing": "CuPN, N at 0.5 Å, CuPN at 1.8 Å, N at 2.1 Å", "on_the_relaxed_bare_face": "each element's outermost atom lies at a depth of 0.0 Å for N, 0.2 Å for Cu and 0.9 Å for P", "hse06_gap_eV": 3.29, "r2scan_rvv10_gap_without_spin_orbit_coupling_eV": 2.12, "spin_orbit_coupling_included": true, "bare_ionisation_energy_eV": 6.5, "bare_electron_affinity_eV": 3.21}, "film": {"formula": "LaSn3", "space_group": "Pm-3m", "lattice_lengths_A": [4.781, 4.781, 4.781], "face": "(110)", "cells_in_the_ending": 1, "outer_planes_before_relaxing": "LaSn, Sn₂ at 1.7 Å", "on_the_relaxed_bare_face": "each element's outermost atom lies at a depth of 0.0 Å for Sn and 0.3 Å for La", "note": "The lattice lengths are the unstrained crystal's, and the bare levels the strained film's.", "bare_work_function_eV": 3.37}, "fit": "3 cells of LaSn₃(110) on 4 of CuPN₂(110), with [001] along [1-11], in 96.5 Å² and 240 atoms; the film is strained by +4.6% and −4.9% in the plane and +0.0% along its normal", "values": {"electron_barrier_eV": 2.12, "hole_barrier_eV": 1.16, "work_of_separation_J_per_m2": 1.82, "shortest_distance_across_A": 2.15, "interface_dipole_eV": -1.96}, "standard_errors": {}, "definitions": {"electron_barrier_eV": "The substrate's conduction edge less the Fermi level.", "hole_barrier_eV": "The Fermi level less the substrate's valence edge.", "work_of_separation_J_per_m2": "The energy to part the interface into two relaxed slabs, with the film still strained.", "shortest_distance_across_A": "The shortest distance between an atom of the substrate and one of the film.", "interface_dipole_eV": "How far joining raises the film's levels against the substrate's, from where a common vacuum level puts them."}, "search": ["the learned potential PET-MAD, with D3's dispersion, relaxed 32 placings of 3 pairs of endings, and has a work of separation of 1.83 J/m² for this one", "CuPN₂ ends, before relaxing and in one cell of its face, in CuPN, N at 0.5 Å, CuPN at 1.8 Å, N at 2.1 Å", "LaSn₃ ends, before relaxing and in one cell of its face, in LaSn, Sn₂ at 1.7 Å"], "other_endings": ["in the same DFT with LaSn₃ ending in Sn, LaSn at 1.7 Å (the cut goes through a plane of Sn₂, and leaves it partly filled, with Sn), which ranks 0.23 J/m² behind: electron barrier 1.93 eV, hole barrier 1.36 eV, dipole −0.98 eV and work of separation 1.62 J/m², with a bare work function of 4.16 eV for LaSn₃ and Sn–N nearest across (its joined cell's furthest atom, of Sn, moved 2.41 Å; less sure, for a rearranged joined cell)", "in the same DFT with LaSn₃ ending in Sn₂, LaSn at 1.7 Å, which ranks 0.62 J/m² behind: electron barrier 2.13 eV, hole barrier 1.16 eV, dipole −1.10 eV and work of separation 1.21 J/m², with a bare work function of 4.24 eV for LaSn₃ and Sn–N nearest across (its joined cell's furthest atom, of La, moved 1.19 Å)"], "bonding": "shortest distance across 2.15 Å (Sn–N, the film's atom first); contacts within 1.17 times their covalent radii and 0.7 Å of both atoms' shortest: Sn–N 2.1 per nm² at 2.15 Å, La–N 4.1 per nm² at 2.38–2.78 Å, Sn–P 2.1 per nm² at 2.57–2.66 Å, Sn–Cu 2.1 per nm² at 2.63–2.80 Å, La–P 3.1 per nm² at 2.89–3.03 Å, La–Cu 3.1 per nm² at 3.07–3.24 Å", "structure": {"cell_A": [[4.96, 0.0, 0.0], [1.092, 19.458, 0.0], [0.0, 0.0, 44.8]], "symbols": "N Cu P N N Cu P N N Cu P N N Cu P N N Cu P N N Cu P N N Cu P N N Cu P N N Cu P N N Cu P N N Cu P N N Cu P N N Cu P N N Cu P N N Cu P N N Cu P N N Cu P N N Cu P N N Cu P N N Cu P N N Cu P N N Cu P N N Cu P N N Cu P N N Cu P N N Cu P N N Cu P N N Cu P N N Cu P N N Cu P N N Cu P N N Cu P N N Cu P N N Cu P N N Cu P N N Cu P N N Cu P N N Cu P N N Cu P N N Cu P N N Cu P N N Cu P N N Cu P N N Cu P N N Cu P N N Cu P N N Cu P N N Cu P N Sn Sn La Sn Sn Sn La Sn Sn Sn La Sn Sn Sn La Sn Sn Sn La Sn Sn Sn La Sn Sn Sn La Sn Sn Sn La Sn Sn Sn La Sn Sn Sn La Sn Sn Sn La Sn Sn Sn La Sn", "substrate_atoms": 192, "positions_from_the_learned_potential_A": [[1.18, 3.25, 6.66], [4.73, 2.08, 6.95], [1.59, 4.46, 7.51], [4.01, 0.34, 7.42], [1.55, 0.5, 8.45], [2.03, 2.5, 8.46], [3.98, 4.86, 8.73], [3.9, 3.24, 8.99], [4.37, 0.81, 10.05], [1.51, 4.85, 10.27], [4.48, 2.44, 10.29], [1.1, 2.83, 10.52], [3.57, 2.84, 11.61], [3.99, 4.86, 11.84], [2.0, 2.43, 11.84], [1.91, 0.81, 12.11], [1.42, 3.25, 13.15], [4.48, 2.43, 13.42], [1.51, 4.86, 13.42], [4.05, 0.4, 13.68], [1.57, 0.4, 14.72], [2.0, 2.43, 14.99], [3.99, 4.86, 14.99], [3.9, 3.25, 15.26], [4.39, 0.81, 16.3], [1.51, 4.86, 16.56], [4.48, 2.43, 16.56], [1.09, 2.83, 16.83], [3.57, 2.83, 17.87], [3.99, 4.86, 18.14], [2.0, 2.43, 18.14], [1.91, 0.81, 18.4], [1.42, 3.25, 19.44], [4.48, 2.42, 19.7], [1.51, 4.87, 19.71], [4.07, 0.4, 19.95], [1.59, 0.41, 21.03], [2.0, 2.4, 21.24], [3.98, 4.87, 21.27], [3.87, 3.24, 21.5], [4.37, 0.8, 22.56], [1.49, 4.92, 22.88], [4.48, 2.4, 22.79], [1.08, 2.89, 22.99], [3.61, 2.8, 24.13], [1.63, 19.05, 24.83], [1.94, 2.52, 24.37], [1.76, 1.03, 24.97], [5.17, 8.11, 6.66], [3.76, 6.94, 6.95], [0.62, 9.32, 7.51], [3.05, 5.21, 7.42], [0.58, 5.37, 8.45], [1.07, 7.37, 8.46], [3.02, 9.72, 8.73], [2.93, 8.1, 8.99], [3.4, 5.68, 10.05], [5.5, 9.71, 10.27], [3.51, 7.3, 10.29], [5.09, 7.69, 10.52], [2.61, 7.71, 11.61], [3.03, 9.73, 11.84], [1.03, 7.3, 11.84], [0.94, 5.68, 12.11], [0.46, 8.11, 13.15], [3.51, 7.3, 13.42], [0.55, 9.73, 13.42], [3.08, 5.27, 13.68], [0.6, 5.27, 14.72], [1.03, 7.3, 14.99], [3.03, 9.73, 14.99], [2.94, 8.11, 15.26], [3.42, 5.68, 16.3], [0.55, 9.73, 16.56], [3.51, 7.3, 16.56], [5.08, 7.7, 16.83], [2.6, 7.7, 17.87], [3.03, 9.73, 18.14], [1.03, 7.3, 18.14], [0.94, 5.68, 18.4], [0.46, 8.11, 19.44], [3.51, 7.31, 19.71], [0.55, 9.73, 19.72], [3.08, 5.29, 19.96], [0.6, 5.28, 21.01], [1.02, 7.31, 21.28], [3.03, 9.73, 21.28], [2.91, 8.11, 21.54], [3.41, 5.67, 22.59], [0.61, 9.74, 23.1], [3.52, 7.3, 22.85], [5.1, 7.75, 23.04], [2.65, 7.7, 24.21], [4.07, 4.74, 24.52], [0.99, 7.35, 24.48], [0.78, 5.71, 24.6], [4.21, 12.98, 6.66], [2.8, 11.81, 6.95], [4.62, 14.19, 7.51], [2.08, 10.07, 7.42], [4.57, 10.23, 8.45], [5.06, 12.23, 8.46], [2.05, 14.59, 8.73], [1.97, 12.97, 8.99], [2.43, 10.54, 10.05], [4.54, 14.58, 10.27], [2.54, 12.17, 10.29], [4.13, 12.56, 10.52], [1.64, 12.57, 11.61], [2.06, 14.59, 11.84], [5.02, 12.16, 11.84], [4.93, 10.54, 12.11], [4.45, 12.98, 13.15], [2.54, 12.16, 13.42], [4.54, 14.59, 13.42], [2.12, 10.13, 13.68], [4.6, 10.13, 14.72], [5.02, 12.16, 14.99], [2.06, 14.59, 14.99], [1.97, 12.98, 15.26], [2.45, 10.54, 16.3], [4.54, 14.59, 16.56], [2.54, 12.16, 16.56], [4.11, 12.56, 16.83], [1.63, 12.56, 17.87], [2.06, 14.59, 18.14], [5.02, 12.16, 18.14], [4.93, 10.54, 18.4], [4.45, 12.98, 19.44], [2.55, 12.16, 19.69], [4.56, 14.6, 19.7], [2.13, 10.14, 19.96], [4.61, 10.13, 21.03], [5.04, 12.15, 21.26], [2.09, 14.6, 21.26], [1.97, 12.97, 21.48], [2.44, 10.54, 22.59], [4.6, 14.62, 22.86], [2.57, 12.18, 22.82], [4.14, 12.61, 23.0], [1.68, 12.6, 24.12], [3.26, 9.6, 24.41], [5.01, 12.28, 24.44], [4.86, 10.67, 24.71], [3.24, 17.84, 6.66], [1.83, 16.67, 6.95], [3.65, 19.05, 7.51], [1.11, 14.94, 7.42], [3.61, 15.1, 8.45], [4.09, 17.1, 8.46], [6.04, 19.45, 8.73], [5.96, 17.83, 8.99], [1.47, 15.41, 10.05], [3.57, 19.44, 10.27], [1.58, 17.03, 10.29], [3.16, 17.42, 10.52], [5.63, 17.43, 11.61], [1.09, 19.46, 11.84], [4.06, 17.03, 11.84], [3.97, 15.41, 12.11], [3.48, 17.84, 13.15], [1.58, 17.03, 13.42], [3.57, 19.46, 13.42], [1.15, 15.0, 13.68], [3.63, 15.0, 14.72], [4.06, 17.03, 14.99], [1.09, 19.46, 14.99], [1.0, 17.84, 15.26], [1.49, 15.41, 16.3], [3.57, 19.46, 16.56], [1.58, 17.03, 16.56], [3.15, 17.43, 16.83], [5.63, 17.43, 17.87], [1.09, 19.46, 18.14], [4.06, 17.03, 18.14], [3.97, 15.41, 18.4], [3.48, 17.84, 19.44], [1.59, 17.04, 19.7], [2.49, 0.01, 19.72], [1.17, 15.02, 19.95], [3.66, 15.02, 21.01], [4.1, 17.05, 21.3], [0.03, 0.0, 21.27], [1.04, 17.83, 21.53], [1.55, 15.42, 22.57], [2.65, 0.05, 23.38], [1.66, 17.04, 22.84], [3.23, 17.52, 23.12], [5.75, 17.41, 24.17], [2.35, 14.4, 24.39], [4.16, 16.94, 24.43], [3.97, 15.36, 24.6], [2.14, 19.17, 38.13], [1.94, 15.6, 38.14], [4.52, 17.39, 36.57], [3.61, 1.17, 36.84], [1.95, 15.78, 34.94], [2.13, 19.0, 34.94], [3.61, 1.17, 33.32], [4.52, 17.39, 33.32], [2.13, 19.01, 31.63], [1.95, 15.77, 31.63], [4.53, 17.38, 30.04], [3.46, 1.18, 29.95], [1.96, 15.85, 28.22], [2.04, 19.14, 28.31], [3.7, 1.43, 26.54], [4.23, 17.66, 26.86], [1.77, 12.68, 38.13], [1.58, 9.12, 38.14], [4.16, 10.9, 36.57], [4.34, 14.15, 36.84], [1.59, 9.29, 34.94], [1.77, 12.51, 34.94], [4.34, 14.14, 33.32], [4.16, 10.9, 33.32], [1.77, 12.52, 31.63], [1.59, 9.28, 31.63], [4.19, 10.9, 30.02], [4.26, 14.14, 29.95], [1.62, 9.2, 28.21], [1.83, 12.53, 28.28], [4.42, 14.2, 26.63], [4.22, 10.64, 26.77], [1.41, 6.2, 38.13], [1.21, 2.63, 38.14], [3.79, 4.42, 36.57], [3.97, 7.66, 36.84], [1.23, 2.8, 34.94], [1.41, 6.03, 34.94], [3.97, 7.66, 33.32], [3.79, 4.42, 33.32], [1.4, 6.04, 31.63], [1.22, 2.79, 31.63], [3.79, 4.4, 30.09], [3.99, 7.67, 29.96], [1.21, 2.88, 28.4], [1.38, 6.08, 28.55], [3.96, 7.3, 26.6], [1.96, 4.59, 26.0]], "relaxed_positions_A": [[1.18, 3.25, 6.66], [4.73, 2.08, 6.95], [1.59, 4.46, 7.51], [4.01, 0.34, 7.42], [1.55, 0.5, 8.45], [2.03, 2.5, 8.46], [3.98, 4.86, 8.73], [3.9, 3.24, 8.99], [4.37, 0.81, 10.05], [1.51, 4.85, 10.27], [4.48, 2.44, 10.29], [1.1, 2.83, 10.52], [3.57, 2.84, 11.61], [3.99, 4.86, 11.84], [2.0, 2.43, 11.84], [1.91, 0.81, 12.11], [1.42, 3.25, 13.15], [4.48, 2.43, 13.42], [1.51, 4.86, 13.42], [4.05, 0.4, 13.68], [1.57, 0.4, 14.72], [2.0, 2.43, 14.99], [3.99, 4.86, 14.99], [3.9, 3.25, 15.26], [4.39, 0.81, 16.3], [1.51, 4.86, 16.56], [4.48, 2.43, 16.56], [1.09, 2.83, 16.83], [3.57, 2.83, 17.87], [3.99, 4.86, 18.14], [2.0, 2.43, 18.14], [1.91, 0.81, 18.4], [1.42, 3.25, 19.44], [4.48, 2.43, 19.71], [1.51, 4.87, 19.71], [4.06, 0.4, 19.96], [1.59, 0.4, 21.03], [1.99, 2.39, 21.25], [3.98, 4.87, 21.29], [3.86, 3.25, 21.53], [4.37, 0.8, 22.58], [1.49, 4.96, 22.92], [4.48, 2.41, 22.81], [1.08, 2.89, 23.01], [3.61, 2.79, 24.17], [1.63, 19.09, 24.79], [1.93, 2.54, 24.39], [1.79, 1.03, 24.96], [5.17, 8.11, 6.66], [3.76, 6.94, 6.95], [0.62, 9.32, 7.51], [3.05, 5.21, 7.42], [0.58, 5.37, 8.45], [1.07, 7.37, 8.46], [3.02, 9.72, 8.73], [2.93, 8.1, 8.99], [3.4, 5.68, 10.05], [5.5, 9.71, 10.27], [3.51, 7.3, 10.29], [5.09, 7.69, 10.52], [2.61, 7.71, 11.61], [3.03, 9.73, 11.84], [1.03, 7.3, 11.84], [0.94, 5.68, 12.11], [0.46, 8.11, 13.15], [3.51, 7.3, 13.42], [0.55, 9.73, 13.42], [3.08, 5.27, 13.68], [0.6, 5.27, 14.72], [1.03, 7.3, 14.99], [3.03, 9.73, 14.99], [2.94, 8.11, 15.26], [3.42, 5.68, 16.3], [0.55, 9.73, 16.56], [3.51, 7.3, 16.56], [5.08, 7.7, 16.83], [2.6, 7.7, 17.87], [3.03, 9.73, 18.14], [1.03, 7.3, 18.14], [0.94, 5.68, 18.4], [0.46, 8.11, 19.44], [3.51, 7.31, 19.72], [0.54, 9.73, 19.72], [3.08, 5.28, 19.97], [0.6, 5.26, 21.02], [1.02, 7.29, 21.28], [3.03, 9.74, 21.29], [2.92, 8.12, 21.56], [3.41, 5.68, 22.6], [0.6, 9.77, 23.09], [3.55, 7.31, 22.86], [5.12, 7.75, 23.06], [2.68, 7.71, 24.25], [4.19, 4.68, 24.57], [1.0, 7.39, 24.51], [0.81, 5.74, 24.68], [4.21, 12.98, 6.66], [2.8, 11.81, 6.95], [4.62, 14.19, 7.51], [2.08, 10.07, 7.42], [4.57, 10.23, 8.45], [5.06, 12.23, 8.46], [2.05, 14.59, 8.73], [1.97, 12.97, 8.99], [2.43, 10.54, 10.05], [4.54, 14.58, 10.27], [2.54, 12.17, 10.29], [4.13, 12.56, 10.52], [1.64, 12.57, 11.61], [2.06, 14.59, 11.84], [5.02, 12.16, 11.84], [4.93, 10.54, 12.11], [4.45, 12.98, 13.15], [2.54, 12.16, 13.42], [4.54, 14.59, 13.42], [2.12, 10.13, 13.68], [4.6, 10.13, 14.72], [5.02, 12.16, 14.99], [2.06, 14.59, 14.99], [1.97, 12.98, 15.26], [2.45, 10.54, 16.3], [4.54, 14.59, 16.56], [2.54, 12.16, 16.56], [4.11, 12.56, 16.83], [1.63, 12.56, 17.87], [2.06, 14.59, 18.14], [5.02, 12.16, 18.14], [4.93, 10.54, 18.4], [4.45, 12.98, 19.44], [2.54, 12.17, 19.7], [4.55, 14.6, 19.71], [2.12, 10.13, 19.97], [4.61, 10.13, 21.04], [5.02, 12.15, 21.28], [2.08, 14.6, 21.27], [1.97, 12.98, 21.51], [2.45, 10.54, 22.61], [4.59, 14.64, 22.91], [2.56, 12.19, 22.84], [4.13, 12.62, 23.03], [1.67, 12.61, 24.15], [3.29, 9.61, 24.43], [5.0, 12.31, 24.48], [4.86, 10.67, 24.73], [3.24, 17.84, 6.66], [1.83, 16.67, 6.95], [3.65, 19.05, 7.51], [1.11, 14.94, 7.42], [3.61, 15.1, 8.45], [4.09, 17.1, 8.46], [6.04, 19.45, 8.73], [5.96, 17.83, 8.99], [1.47, 15.41, 10.05], [3.57, 19.44, 10.27], [1.58, 17.03, 10.29], [3.16, 17.42, 10.52], [5.63, 17.43, 11.61], [1.09, 19.46, 11.84], [4.06, 17.03, 11.84], [3.97, 15.41, 12.11], [3.48, 17.84, 13.15], [1.58, 17.03, 13.42], [3.57, 19.46, 13.42], [1.15, 15.0, 13.68], [3.63, 15.0, 14.72], [4.06, 17.03, 14.99], [1.09, 19.46, 14.99], [1.0, 17.84, 15.26], [1.49, 15.41, 16.3], [3.57, 19.46, 16.56], [1.58, 17.03, 16.56], [3.15, 17.43, 16.83], [5.63, 17.43, 17.87], [1.09, 19.46, 18.14], [4.06, 17.03, 18.14], [3.97, 15.41, 18.4], [3.48, 17.84, 19.44], [1.58, 17.04, 19.71], [2.48, 0.0, 19.72], [1.17, 15.01, 19.96], [3.66, 15.01, 21.02], [4.09, 17.03, 21.31], [0.02, 0.0, 21.28], [1.03, 17.84, 21.55], [1.54, 15.42, 22.59], [2.59, 0.06, 23.3], [1.64, 17.04, 22.86], [3.21, 17.52, 23.15], [5.73, 17.44, 24.2], [2.38, 14.4, 24.42], [4.14, 16.97, 24.47], [3.97, 15.39, 24.66], [2.16, 19.18, 38.3], [1.97, 15.61, 38.32], [4.55, 17.39, 36.75], [3.64, 1.18, 37.02], [1.98, 15.78, 35.12], [2.16, 19.0, 35.12], [3.64, 1.18, 33.5], [4.55, 17.39, 33.5], [2.16, 19.01, 31.81], [1.98, 15.77, 31.81], [4.58, 17.41, 30.2], [3.42, 1.19, 30.08], [1.97, 15.93, 28.29], [2.07, 19.17, 28.45], [3.69, 1.41, 26.58], [4.18, 17.68, 26.94], [1.8, 12.69, 38.3], [1.6, 9.12, 38.32], [4.18, 10.91, 36.75], [4.36, 14.15, 37.02], [1.62, 9.29, 35.12], [1.8, 12.52, 35.12], [4.36, 14.15, 33.5], [4.18, 10.91, 33.5], [1.79, 12.53, 31.81], [1.61, 9.28, 31.81], [4.22, 10.91, 30.16], [4.23, 14.17, 30.08], [1.67, 9.26, 28.28], [1.86, 12.54, 28.4], [4.43, 14.23, 26.69], [4.3, 10.69, 26.81], [1.44, 6.2, 38.3], [1.24, 2.63, 38.32], [3.82, 4.42, 36.75], [4.0, 7.66, 37.02], [1.25, 2.81, 35.12], [1.43, 6.03, 35.12], [4.0, 7.66, 33.5], [3.82, 4.42, 33.5], [1.43, 6.04, 31.81], [1.25, 2.8, 31.81], [3.82, 4.41, 30.23], [4.02, 7.67, 30.07], [1.23, 2.91, 28.47], [1.41, 6.11, 28.62], [3.98, 7.32, 26.61], [2.02, 4.62, 26.06]], "largest_force_eV_per_A": 0.017}, "notes_on_the_results": {"warnings": ["The joined cell has rearranged, moving an atom of Sn in LaSn₃ by 1.9 Å, and another search could end elsewhere."]}, "run_times": ["structure search with the learned potential PET-MAD and D3 (240 atoms): 801 s on 16 vCPUs (AMD EPYC).", "r²SCAN+rVV10 potentials and edges of a bulk crystal in our DFT code (8 atoms): 6 s on 16 vCPUs (AMD EPYC).", "HSE06 band edges of a bulk crystal in our DFT code (8 atoms): 8 s on 16 vCPUs (AMD EPYC).", "r²SCAN+rVV10 relaxation of a slab in our DFT code, 7 runs (48 to 240 atoms): 60 to 3,244 s each on 16 vCPUs (AMD EPYC, Intel Xeon).", "r²SCAN+rVV10 single point of a slab in our DFT code, 3 runs (240 atoms): 360 to 516 s each on 60 vCPUs (Intel Xeon).", "r²SCAN+rVV10 single point of a slab in our DFT code, 4 runs (48 to 192 atoms): 69 to 267 s each on 16 vCPUs (Intel Xeon)."]}